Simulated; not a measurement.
{"formula": "CuCoZrS4", "space_group": "Imma", "property": "Bader charges", "method": {"name": "r²SCAN, with Bader's analysis of the density", "program": "our DFT code", "known_error": "In our tests on over 100 crystals, our DFT code's and VASP's mean charges of an element differed by 0.01 e in the median, and by about 0.3 e at most, in perchlorates, where our DFT code's match a calculation with all the electrons."}, "notes": ["Sites are numbered by element in the order of the structure's list, and are given only where an element's atoms differ by 0.05 e or more.", "A Bader charge is not an oxidation state: in a salt it's usually smaller, and in an alloy it also counts how the atoms share the space.", "Our own script averages the atoms' charges, and gives any maximum of the density on a bond between two like atoms of a non-metal or metalloid to those atoms.", "The remaining notes are on the crystal's structure and ground state.", "r²SCAN puts Cu's and Ag's filled d levels too high, so such a compound's gap is typically 0.6 to 1.1 eV too narrow, and can close."], "structure": {"cell": {"a": 7.125, "b": 7.084, "c": 9.916}, "sites": [["Cu", "4e", 0, 0.25, 0.6193], ["Co", "4a", 0, 0, 0], ["Zr", "4c", 0.25, 0.25, 0.25], ["S", "8h", 0, -0.0029, 0.2359], ["S", "8i", 0.2181, 0.25, 0.9937]], "relaxed_in": "r²SCAN", "starting_structure": "a guess, made by putting other elements into a structure that a learned potential had relaxed, and scaling its cell"}, "values": {"mean_charges_e": {"Cu": 0.62, "Co": 0.85, "Zr": 2.18, "S": -0.91}, "charges_of_unlike_sites_e": {"S1": -0.99, "S2": -0.84}, "mean_basin_volumes_Å3": {"Cu": 13.8, "Co": 9.8, "Zr": 12.1, "S": 22.3}}, "ground_state": {"method": "r²SCAN", "program": "our DFT code", "energy_above_hull_meV_per_atom": 71, "magnetic_order": "none"}, "run_times": {"this_property": ["Our DFT code, r²SCAN single point with Bader charges (14 atoms, 144 k-points): 33 s on 4 vCPUs (AMD EPYC)."]}}